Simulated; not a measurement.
{"series": "Adsorption of SiCl4 on the Cl-ended (100) faces of Si and Ge, beyond DFT", "what_changes": "the share of Ge", "about": "These values are gathered from the members' own records, and the series may have further members that aren't given here. A pair of members is compared in the methods that have both. The methods disagree on it if two put it in opposite orders, each by more than any stated margin, and it's otherwise too close to tell if one is within that margin. Signs are counted likewise. A percentage is null where the mean size is within the margin. Agreement between methods doesn't show that they're right.", "quantities": [{"quantity": "adsorption energy, in eV", "methods_and_checks": ["Plane-wave PAW DFT, with one adsorbate in a periodic slab's cell. A learned potential proposed the poses, r²SCAN+rVV10 relaxed the best, and the other functionals took its lowest structure, which they relaxed again on metals and left as it was elsewhere, so another form may be lower in them. Each value is for the lowest structure found in which the adsorbate stays whole, counted from the clean slab and the free adsorbate, and is negative for binding. A member that reacted in every start, or in effect in its lowest structure, is missing. Reactions weren't searched for and no barrier was calculated, so a member with no remark on a lower product may be only metastable too. Members can also differ in their cell, as each one's coverage shows, and unlike surfaces in their slab's thickness and in how fully they're ended. The methods beyond DFT are single points on r²SCAN+rVV10's structures. The RPA takes the whole slab and PBEsol's orbitals, and rSE adds renormalised single excitations. A CCSD(T)-corrected value is RPA+rSE's on the slab, or failing that r²SCAN+rVV10's, plus CCSD(T)'s difference from it on a capped cluster."], "members": [{"member": "Si(100)-(2×1), with one Cl on each dimer atom", "note": "0.8 per nm²; no bond to the surface; in r²SCAN+rVV10 its class is unchecked against measurements; in CCSD(T) its class is unchecked against measurements", "CCSD(T)-corrected": -0.28, "RPA+rSE": -0.28, "RPA": -0.23, "r²SCAN+rVV10": -0.28, "rev-vdW-DF2": -0.26, "RPBE-D3": -0.25, "HSE06-D3": -0.36, "ωB97M-V": -0.32}, {"member": "Si₀.₅Ge₀.₅(100)-(2×1), with one Cl on each dimer atom", "note": "0.8 per nm²; no bond to the surface; in r²SCAN+rVV10 its class is unchecked against measurements; in RPA+rSE its class is unchecked against measurements", "RPA+rSE": -0.29, "RPA": -0.24, "r²SCAN+rVV10": -0.29, "rev-vdW-DF2": -0.26, "RPBE-D3": -0.26, "HSE06-D3": -0.36, "ωB97M-V": -0.32}, {"member": "Ge(100)-(2×1), with one Cl on each dimer atom", "note": "0.8 per nm²; no bond to the surface; in r²SCAN+rVV10 its class is unchecked against measurements; in RPA+rSE its class is unchecked against measurements", "RPA+rSE": -0.28, "RPA": -0.23, "r²SCAN+rVV10": -0.27, "rev-vdW-DF2": -0.24, "RPBE-D3": -0.25, "HSE06-D3": -0.35, "ωB97M-V": -0.31}], "agreement": {"margin": 0.05, "all methods": {"on_each_member's_sign": {"agree": 3, "disagree": 0}, "on_each_pair's_order": {"agree": 0, "disagree": 0, "too_close_to_tell": 3}}, "RPA against RPA+rSE": {"on_each_member's_sign": {"agree": 3, "disagree": 0}, "on_each_pair's_order": {"agree": 0, "disagree": 0, "too_close_to_tell": 3}, "mean_difference": 0.05, "mean_absolute_difference_as_percent_of_the_mean_size": 17.6, "mean_absolute_difference_in_changes_between_members_as_percent_of_their_mean_size": null}, "r²SCAN+rVV10 against RPA+rSE": {"on_each_member's_sign": {"agree": 3, "disagree": 0}, "on_each_pair's_order": {"agree": 0, "disagree": 0, "too_close_to_tell": 3}, "mean_difference": 0.00333, "mean_absolute_difference_as_percent_of_the_mean_size": 1.2, "mean_absolute_difference_in_changes_between_members_as_percent_of_their_mean_size": null}, "rev-vdW-DF2 against RPA+rSE": {"on_each_member's_sign": {"agree": 3, "disagree": 0}, "on_each_pair's_order": {"agree": 0, "disagree": 0, "too_close_to_tell": 3}, "mean_difference": 0.03, "mean_absolute_difference_as_percent_of_the_mean_size": 10.6, "mean_absolute_difference_in_changes_between_members_as_percent_of_their_mean_size": null}, "RPBE-D3 against RPA+rSE": {"on_each_member's_sign": {"agree": 3, "disagree": 0}, "on_each_pair's_order": {"agree": 0, "disagree": 0, "too_close_to_tell": 3}, "mean_difference": 0.03, "mean_absolute_difference_as_percent_of_the_mean_size": 10.6, "mean_absolute_difference_in_changes_between_members_as_percent_of_their_mean_size": null}, "HSE06-D3 against RPA+rSE": {"on_each_member's_sign": {"agree": 3, "disagree": 0}, "on_each_pair's_order": {"agree": 0, "disagree": 0, "too_close_to_tell": 3}, "mean_difference": -0.0733, "mean_absolute_difference_as_percent_of_the_mean_size": 25.9, "mean_absolute_difference_in_changes_between_members_as_percent_of_their_mean_size": null}, "ωB97M-V against RPA+rSE": {"on_each_member's_sign": {"agree": 3, "disagree": 0}, "on_each_pair's_order": {"agree": 0, "disagree": 0, "too_close_to_tell": 3}, "mean_difference": -0.0333, "mean_absolute_difference_as_percent_of_the_mean_size": 11.8, "mean_absolute_difference_in_changes_between_members_as_percent_of_their_mean_size": null}}}]}